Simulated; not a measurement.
{"series": "The ideal strength of bcc crystals in shear on (1 1 0) along [0 0 1]", "what_changes": "the crystal", "about": "These values are gathered from the members' own records, and the series may have further members that aren't given here. A pair of members is compared in the methods that have both. The methods disagree on it if two put it in opposite orders, each by more than any stated margin, and it's otherwise too close to tell if one is within that margin. Signs are counted likewise. A percentage is null where the mean size is within the margin. Agreement between methods doesn't show that they're right.", "quantities": [{"quantity": "the peak stress, in GPa", "methods_and_checks": ["The ideal strength is the first peak of the true stress against the engineering strain, along a path that keeps the cell's periodicity and the symmetry that the load leaves. It is an upper bound for a crystal with no defects, and real ones usually fail far below it. Each functional followed its own path in VASP 6.6.1 (a patched build). On the cases calculated so far, the main method missed its check against published measurements, most of them taken from abstracts or at second hand: a crystal's lowest limit in shear differed from the stress at an indenter's first pop-in by 38% (1.9 GPa) at the median of 22 crystals, and was the higher in 12, and the order was right in 83% of the pairs whose measurements differ by over 30%."], "members": [{"member": "bcc Fe", "note": "In PBEsol the path becomes unstable at about 22.6% strain and 19.0 GPa, which is 95% of its highest stress, by a long elastic wave that runs along about (-0.2, 0, 1) in x, y and z and moves the atoms along (0, 1, 0). Beyond that the crystal would leave this path. It may fail there, or turn into a less symmetric form that carries more, which wasn't followed. The functionals can differ widely in Fe. In tension along [1 0 0], PBEsol's peak is over 80% higher than r²SCAN's and RPBE's.", "PBEsol": 20.0, "r2SCAN": 15.0, "RPBE": 15.6}, {"member": "bcc Nb", "note": "In r²SCAN the path becomes unstable at about 33.4% strain and 15.0 GPa, which is 93% of its highest stress, by a soft phonon at q = (0.5, 0.5, 0). Beyond that the crystal would leave this path. It may fail there, or turn into a less symmetric form that carries more, which wasn't followed. In r²SCAN the structure changes abruptly, or the stress dips, just past 2.4% strain and 0.17 GPa, so its highest stress may be another form's.", "r2SCAN": 16.2, "PBEsol": 17.1, "RPBE": 15.2}, {"member": "bcc Mo", "r2SCAN": 22.5, "PBEsol": 22.6, "RPBE": 20.6}, {"member": "bcc Ta", "note": "In r²SCAN the path becomes unstable at about 16.2% strain and 9.46 GPa, which is 60% of its highest stress, by a soft phonon at q = (0.5, 0.5, 0). Beyond that the crystal would leave this path. It may fail there, or turn into a less symmetric form that carries more, which wasn't followed.", "r2SCAN": 15.8, "PBEsol": 17.4, "RPBE": 14.8}, {"member": "bcc W", "r2SCAN": 30.3, "PBEsol": 29.5, "RPBE": 27.2}], "agreement": {"margin": 0.2, "all methods": {"on_each_member's_sign": {"agree": 5, "disagree": 0}, "on_each_pair's_order": {"agree": 7, "disagree": 3}}, "r2SCAN against PBEsol": {"on_each_member's_sign": {"agree": 5, "disagree": 0}, "on_each_pair's_order": {"agree": 7, "disagree": 3}, "mean_difference": -1.36, "mean_absolute_difference_as_percent_of_the_mean_size": 7.9, "mean_absolute_difference_in_changes_between_members_as_percent_of_their_mean_size": 43.7}, "RPBE against PBEsol": {"on_each_member's_sign": {"agree": 5, "disagree": 0}, "on_each_pair's_order": {"agree": 9, "disagree": 1}, "mean_difference": -2.64, "mean_absolute_difference_as_percent_of_the_mean_size": 12.4, "mean_absolute_difference_in_changes_between_members_as_percent_of_their_mean_size": 18.7}}}, {"quantity": "the strain at the peak, in per cent", "methods_and_checks": ["The ideal strength is the first peak of the true stress against the engineering strain, along a path that keeps the cell's periodicity and the symmetry that the load leaves. It is an upper bound for a crystal with no defects, and real ones usually fail far below it. Each functional followed its own path in VASP 6.6.1 (a patched build). On the cases calculated so far, the main method missed its check against published measurements, most of them taken from abstracts or at second hand: a crystal's lowest limit in shear differed from the stress at an indenter's first pop-in by 38% (1.9 GPa) at the median of 22 crystals, and was the higher in 12, and the order was right in 83% of the pairs whose measurements differ by over 30%."], "members": [{"member": "bcc Fe", "note": "In PBEsol the path becomes unstable at about 22.6% strain and 19.0 GPa, which is 95% of its highest stress, by a long elastic wave that runs along about (-0.2, 0, 1) in x, y and z and moves the atoms along (0, 1, 0). Beyond that the crystal would leave this path. It may fail there, or turn into a less symmetric form that carries more, which wasn't followed. The functionals can differ widely in Fe. In tension along [1 0 0], PBEsol's peak is over 80% higher than r²SCAN's and RPBE's.", "PBEsol": 28.0, "r2SCAN": 22.7, "RPBE": 28.0}, {"member": "bcc Nb", "note": "In r²SCAN the path becomes unstable at about 33.4% strain and 15.0 GPa, which is 93% of its highest stress, by a soft phonon at q = (0.5, 0.5, 0). Beyond that the crystal would leave this path. It may fail there, or turn into a less symmetric form that carries more, which wasn't followed. In r²SCAN the structure changes abruptly, or the stress dips, just past 2.4% strain and 0.17 GPa, so its highest stress may be another form's.", "r2SCAN": 38.5, "PBEsol": 38.5, "RPBE": 38.5}, {"member": "bcc Mo", "r2SCAN": 31.5, "PBEsol": 31.5, "RPBE": 31.5}, {"member": "bcc Ta", "note": "In r²SCAN the path becomes unstable at about 16.2% strain and 9.46 GPa, which is 60% of its highest stress, by a soft phonon at q = (0.5, 0.5, 0). Beyond that the crystal would leave this path. It may fail there, or turn into a less symmetric form that carries more, which wasn't followed.", "r2SCAN": 31.5, "PBEsol": 35.0, "RPBE": 31.5}, {"member": "bcc W", "r2SCAN": 31.5, "PBEsol": 31.5, "RPBE": 31.5}], "agreement": {"margin": 2.0, "all methods": {"on_each_member's_sign": {"agree": 5, "disagree": 0}, "on_each_pair's_order": {"agree": 7, "disagree": 0, "too_close_to_tell": 3}}, "r2SCAN against PBEsol": {"on_each_member's_sign": {"agree": 5, "disagree": 0}, "on_each_pair's_order": {"agree": 7, "disagree": 0, "too_close_to_tell": 3}, "mean_difference": -1.76, "mean_absolute_difference_as_percent_of_the_mean_size": 5.3, "mean_absolute_difference_in_changes_between_members_as_percent_of_their_mean_size": 57.6}, "RPBE against PBEsol": {"on_each_member's_sign": {"agree": 5, "disagree": 0}, "on_each_pair's_order": {"agree": 7, "disagree": 0, "too_close_to_tell": 3}, "mean_difference": -0.7, "mean_absolute_difference_as_percent_of_the_mean_size": 2.1, "mean_absolute_difference_in_changes_between_members_as_percent_of_their_mean_size": 28.6}}}]}